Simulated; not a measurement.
{"formula": "ZnV2O2F8", "space_group": "P-1", "property": "band gap", "method": {"name": "HSE06, without phonons or spin–orbit coupling, but for the values that name the coupling", "program": "dft"}, "notes": ["Coordinates of k are in the reciprocal axes of the conventional cell."], "caution": "The crystal's structure or ground state is in some doubt; see the notes after the results.", "values": {"band_gap_eV": 5.33, "gap_type": "indirect, but nearly direct", "valence_top_at": "zone-boundary point k = (0.5, 0, 0)", "conduction_bottom_at": "zone-boundary point k = (0, 0, 0.5)", "least_direct_gap_eV": 5.36, "least_direct_gap_at": "Γ", "band_gap_with_spin_orbit_eV": 5.33}, "structure": {"cell": {"a": 5.179, "b": 5.351, "c": 6.692, "alpha": 78.01, "beta": 80.04, "gamma": 74.88}, "sites": [["Zn", "1a", 0, 0, 0], ["V", "2i", 0.3657, 0.3536, 0.2285], ["O", "2i", 0.3658, 0.301, 0.4651], ["F", "2i", 0.1, 0.6567, 0.1935], ["F", "2i", 0.1221, 0.1752, 0.195], ["F", "2i", 0.3702, 0.9283, 0.8461], ["F", "2i", 0.3895, 0.4503, 0.8652]], "relaxed_in": "r²SCAN+rVV10", "starting_structure": "a guess, made by putting other elements into another crystal's structure, and relaxing or resizing it with learned potentials"}, "ground_state": {"method": "r²SCAN+rVV10", "program": "dft", "energy_above_hull_meV_per_atom": 0, "band_gap_eV": 3.55, "magnetic_order": "none"}, "notes_on_the_results": {"notes": ["Spin–orbit coupling doesn't change the gap in r²SCAN on this structure, and so is taken not to change HSE06's.", "The remaining notes are on the crystal's structure and ground state.", "The crystal's relaxation moved far from the starting structure."], "on_the_method": {"known_error": "In our tests on 35 oxides of early transition metals to which it gave over 4 eV, HSE06's gap was always wider than the measured one, mostly an edge of absorption, by 1.0 eV on average."}}, "run_times": {"this_property": ["HSE06 single point with band energies (13 atoms, 36 k-points, bands at 8 k-points): 20 s on 16 vCPUs (AMD EPYC).", "r²SCAN single point (13 atoms, 60 k-points): 8 s on 4 vCPUs (AMD EPYC).", "r²SCAN single point (13 atoms, 245 k-points): 11 s on 16 vCPUs (AMD EPYC).", "r²SCAN single point with band energies (13 atoms, 60 k-points, bands at 195 k-points): 9 s on 16 vCPUs (AMD EPYC).", "r²SCAN single point with band energies (13 atoms, 60 k-points, bands at 51 k-points): 20 s on 4 vCPUs (AMD EPYC).", "r²SCAN+SOC single point with band energies (13 atoms, 60 k-points, with a search for the band edges over many further k-points): 12 s on 16 vCPUs (AMD EPYC).", "Together these used 16 vCPU-minutes.", "Of these, the runs added for a study of the band edges with spin–orbit coupling (methods run: r²SCAN, r²SCAN+SOC) used 10 vCPU-minutes.", "A calculation may also rest on runs that weren't added for it."]}}